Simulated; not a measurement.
{"reaction": "Ru(C2H5)Cp(CO) + Si(NH2)(OSiH3)3 → RuH(NHSi(OSiH3)3)(C2H5)Cp(CO)", "site": "Si(NH2)(OSiH3)3 stands for an amino group on oxide. The surface is silicon oxynitride.", "fragment": "Ru(C2H5)Cp(CO) is a fragment of the precursor Ru(C2H5)Cp(CO)2, and the cost of making it is left out.", "what": "Oxidative addition. It breaks H–N, and makes Ru–H and Ru–N.", "abbreviations": {"Cp": "cyclopentadienyl, C5H5"}, "about": "In area-selective deposition, unwanted growth often starts at a few sites or flaws of the surface that should stay bare. This is one first reaction at such a site, of a precursor, a fragment of one, an inhibitor, a co-reactant or a by-product. The second reactant is a small molecule that stands for one site of a surface, and its other groups only cap the bonds that would go on into the solid. It's free in the gas, so it lacks the solid's stiffness, crowding and neighbouring sites, and a cap that bends round and binds can set a value or a trend. Each molecule is taken as a monomer, though some dimerise, as many of Al's do. The entropies and rates are those of two free molecules, so they don't give a chance of sticking to a surface. The reaction was listed by rule, so the same pair may react faster in another way, and its molecules may never have been made. A complex may be held by a cap, and needn't be the lowest. Formulas show which atoms were joined at the start, and no multiple bonds.", "method": {"program": "PySCF 2.15.1, in Gaussian basis sets with density fitting. Elements beyond Kr have scalar-relativistic core potentials, and lighter ones no relativity.", "search": "The learned potential OrbMol-v2 searched each molecule's shapes, conformers and spins. It sought the path from random guesses with the bonds half made, and by drawing the free molecules together, and followed each saddle down on both sides. Isomers of one complex are taken to interconvert freely.", "structures": "The lowest few forms of each molecule and the lowest path's saddles were relaxed in ωB97X-D3(BJ), in def2-TZVP with def2-SVP on C and H. So were that path's intermediates, and the reactants' complex and the deepest one where the potential binds them by over 34 kJ/mol, in one whole spin. That functional also gave the harmonic vibrations (by finite differences), the dipoles, the Mayer bond orders and the Hirshfeld charges, whose free atoms are spherical, spin-restricted Hartree–Fock ones.", "energies": "Single points on those structures in def2-TZVPD, with no counterpoise correction. ωB97M-V is the main method, and each molecule has the spin that is lowest in it. Open shells are unrestricted, and so is a singlet saddle, pair's complex or molecule with a partly filled d shell, where ωB97X-D3(BJ) finds that lower. Those states were tested for stability only in that functional, from which the others start. The d⁰ molecules of Cr, Ru and Os were tested too, unless a doubt says otherwise, but are taken as open shells only where all four functionals prefer that by 8 kJ/mol or more, since exact exchange favours it. Other singlet molecules are restricted and untested. r²SCAN has no exact exchange, and usually puts barriers too low. Spin–orbit coupling is left out, but for the levels of free O, OH and halogen atoms, which are from separate first-order PBE0 runs in our DFT code.", "thermal_terms": "Ideal gases at 1 bar, of rigid rotors with unscaled harmonic vibrations, each in one conformer. The entropy of modes under about 100 cm⁻¹ is damped by Grimme's formula. All the methods share these terms.", "rates": "Transition-state theory from the free reactants over each saddle, with Eckart's tunnelling. That is in series with their meeting, as hard spheres 5 Å across, and with the products' parting, by detailed balance with such a meeting (or for a single product, with its falling apart at kT/h). They're forward rates, in the limit of high pressure, with any complex in a steady state. An error of 10 kJ/mol changes one eightfold at 300 °C. The shared entropies' error can be tenfold too, and isn't in the spread."}, "known_errors": ["Against measurements on small molecules, ωB97M-V missed three of our five marks. Its reaction enthalpies are off by 7 kJ/mol on average (8%) in 27 cases with no transition metal, which passed, and by 20 (24%) in 14 with one, which missed. Its 16 rates of abstraction are off threefold on average, which passed. Its 12 other rates are off twentyfold, and their changes between like cases by 106%, which missed. The worst are its only two of transition metals: Ti(NMe2)4 with NH3 is ten million times too slow, for no known reason, and Fe(CO)4 with H2, which changes spin, 20,000 times too fast. Its 20 activation energies are off by 7 kJ/mol (42%), which missed. In that order CCSD(T), which lacks that Ti case, is off by 6%, 16%, elevenfold, eightfold and 21%. Four more cases have no calculated rate. Nearly all the rates are of silanes and germanes, and none is of Mo, W, Ru, Rh or Ir, nor of an exchange between centres, a silylation, an addition to an oxo or a transfer of O.", "In 47 random cases with a rate, most of them small, a separate search from other random starts gave one over ten times higher in 1 (2%), by 300,000 times, and over ten times lower in 2.", "DFT refines only the potential's lowest saddle for a stage, unless that fails. ", "No site's model was checked against a measurement on a surface. So a small difference between two sites may be chance."], "molecules": {"Ru(C2H5)Cp(CO)": {"spin": "singlet", "charges_e": ["Ru +0.29"], "dipole_D": 2.5, "symmetry_number": 1}, "Si(NH2)(OSiH3)3": {"spin": "singlet", "reacting_bonds": ["H–N 1.01 Å, order 0.93"], "dipole_D": 1.16, "symmetry_number": 1}, "RuH(NHSi(OSiH3)3)(C2H5)Cp(CO)": {"spin": "singlet", "reacting_bonds": ["Ru–H 1.57 Å, order 0.75", "Ru–N 2.06 Å, order 0.67"], "charges_e": ["Ru +0.44"], "dipole_D": 4.97, "symmetry_number": 1}}, "the_parted_bond_in_the_product": "H–N 2.26 Å, order 0.00", "reaction_enthalpy_at_298_K_kJ_mol": {"ωB97M-V": 41.7, "PW6B95-D3(BJ)": 45.3, "PBE0-D3(BJ)": 41.0, "r²SCAN-D4": 25.6, "range": "19.7 kJ/mol, 51% of their mean size", "signs": "agree"}, "of_which_zero_point_kJ_mol": 4.7, "reaction_entropy_at_298_K_J_mol_K": -211.7, "ωB97M-V_reaction_free_energy_at_1_bar_kJ_mol": {"100 °C": 121.2, "200 °C": 143.0, "300 °C": 164.7, "400 °C": 186.3}, "paths": [{"whole_spin": "singlet", "tries": 300, "path": "The lowest found. A lower one may exist.", "stages": [{"saddle_between": "the reactants' complex and the product, by descents on the potential, whose saddle is like this one", "imaginary_mode_cm-1": "925i", "enthalpy_over_the_free_reactants_at_298_K_kJ_mol": {"ωB97M-V": 64.1, "PW6B95-D3(BJ)": 63.8, "PBE0-D3(BJ)": 58.3, "r²SCAN-D4": 45.5, "range": "18.6 kJ/mol, 32% of their mean size", "signs": "agree"}, "of_which_zero_point_kJ_mol": -0.5, "entropy_at_298_K_J_mol_K": -223.7, "parting": ["H–N 1.58 Å, order 0.16"], "forming": ["Ru–H 1.58 Å, order 0.67", "Ru–N 2.12 Å, order 0.49"], "charge_on_the_first_reactants_atoms_e": 0.25, "structure_Å": "Ru 0.00 0.00 0.00; C 0.75 1.23 -1.57; H 0.83 2.27 -1.20; H -0.05 1.24 -2.33; C 2.08 0.80 -2.19; H 2.02 -0.20 -2.65; H 2.39 1.50 -2.98; H 2.89 0.78 -1.44; C -1.19 -1.83 0.53; H -1.91 -1.86 1.34; C -1.48 -1.53 -0.84; H -2.46 -1.27 -1.24; C -0.27 -1.61 -1.58; H -0.17 -1.42 -2.65; C 0.79 -1.94 -0.67; H 1.83 -2.10 -0.94; C 0.21 -2.10 0.63; H 0.74 -2.38 1.54; C 1.40 0.75 0.93; O 2.29 1.19 1.51; N -1.35 1.62 0.16; H -0.76 0.63 1.24; H -0.92 2.54 0.20; Si -3.01 1.52 -0.02; O -3.52 1.07 -1.53; Si -2.98 1.41 -3.04; H -4.16 1.57 -3.94; H -2.17 2.66 -3.06; H -2.15 0.29 -3.54; O -3.64 0.36 0.94; Si -4.97 -0.58 0.80; H -4.75 -1.65 -0.20; H -5.23 -1.21 2.12; H -6.15 0.23 0.39; O -3.70 2.96 0.28; Si -4.89 3.81 -0.46; H -6.20 3.12 -0.31; H -4.59 3.96 -1.91; H -4.96 5.15 0.16"}], "lowest_complexes_found": [{"what": "the reactants' complex", "enthalpy_over_the_free_reactants_at_298_K_kJ_mol": {"ωB97M-V": -55.9, "PW6B95-D3(BJ)": -53.7, "PBE0-D3(BJ)": -52.1, "r²SCAN-D4": -50.6, "range": "5.3 kJ/mol, 10% of their mean size", "signs": "agree"}, "entropy_at_298_K_J_mol_K": -221.5, "parting": ["H–N 1.02 Å, order 0.89"], "forming": ["Ru–H 2.64 Å, order 0.03", "Ru–N 2.17 Å, order 0.42"], "charge_on_the_first_reactants_atoms_e": -0.11}]}], "rates": {"°C": [100, 200, 300, 400], "log10_rate_constant_cm3_per_molecule_and_s": {"ωB97M-V": [-26.9, -25.0, -23.7, -22.7], "PW6B95-D3(BJ)": [-26.9, -24.9, -23.7, -22.7], "PBE0-D3(BJ)": [-26.1, -24.3, -23.2, -22.3], "r²SCAN-D4": [-24.3, -22.9, -22.0, -21.3], "range": [2.6, 2.1, 1.7, 1.4]}, "ωB97M-V_log10_chance_per_collision": [-17.2, -15.4, -14.1, -13.2], "ωB97M-V_limited_at_300_°C_by": "a saddle", "ωB97M-V_tunnelling_factor_at_the_highest_saddle": [1.8, 1.4, 1.3, 1.2]}, "doubts": ["Some of these results are doubtful; see the notes after them."], "notes_on_the_results": {"doubts": ["In ωB97X-D3(BJ) RuH(NHSi(OSiH3)3)(C2H5)Cp(CO) has a singlet form at least 90 kJ/mol lower, in which a new C–H bond has formed and a ligand has left the Ru, so it may not last."]}, "run_times": ["search over shapes, conformers and spins, with the learned potential OrbMol-v2, 2 runs (19 to 20 atoms): 65 to 138 s each on 4 vCPUs (AMD EPYC, Intel Xeon).", "ωB97X-D3(BJ) relaxations and vibrations, and single points in four functionals, in PySCF (20 atoms): 1,433 s on 8 vCPUs (AMD EPYC).", "ωB97X-D3(BJ) relaxations and vibrations, and single points in four functionals, in PySCF (19 atoms): 1,183 s on 16 vCPUs (AMD EPYC).", "search over shapes, conformers and spins, with the learned potential OrbMol-v2 (39 atoms): 353 s on 16 vCPUs (Intel Xeon).", "ωB97X-D3(BJ) relaxations and vibrations, and single points in four functionals, in PySCF (39 atoms): 15,937 s on 32 vCPUs (AMD EPYC).", "search for a reaction's path, with the learned potential OrbMol-v2, 3 runs (39 atoms): 2,282 to 3,603 s each on 16 vCPUs (AMD EPYC).", "ωB97X-D3(BJ) saddle search and vibrations, and single points in four functionals, in PySCF (39 atoms): 8,928 s on 32 vCPUs (AMD EPYC).", "ωB97X-D3(BJ) relaxation of a complex, its vibrations, and single points in four functionals, in PySCF (39 atoms): 17,922 s on 32 vCPUs (AMD EPYC)."]}